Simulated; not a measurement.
{"series": "Ordered monolayers: R = undecyl; bare GaN(10-10); 2.43 molecules per nm²", "what_changes": "the head", "about": "These values are gathered from the members' own records, and the series may have further members that aren't given here. A pair of members is compared in the methods that have both. The methods disagree on it if two put it in opposite orders, each by more than any stated margin, and it's otherwise too close to tell if one is within that margin. Signs are counted likewise. A percentage is null where the mean size is within the margin. Agreement between methods doesn't show that they're right.", "quantities": [{"quantity": "the energy of the equation, per molecule, in eV", "methods_and_checks": ["Plane-wave PAW DFT in VASP 6.6.1, at 0 K with no vibrations. rev-vdW-DF2 relaxed the structures, and r²SCAN+rVV10, optB88-vdW and BEEF-vdW are single points on those. These calculations missed our marks against measured monolayers, as their changes of work function are off by 69 to 87%, mostly too negative, and their energies are unchecked. A second, harder search of 55 random layers found a packing over 0.1 eV lower for 3 of them, by up to 0.3 eV (16%). It moved their changes of work function, which depend strongly on the packing, by about 0.14 eV (12%) on average, and by up to 1.6 eV."], "members": [{"member": "R–COOH → RCOO* + H*", "rev-vdW-DF2": -4.15, "r²SCAN+rVV10": -4.48, "optB88-vdW": -4.64, "BEEF-vdW": -3.79}, {"member": "R–PO(OH)₂ → RPO₃H* + H*", "note": "Protons moved as it relaxed. In each cell the molecules have given 4 to the face, where by the equation they give 2. The values are of the relaxed structure.", "rev-vdW-DF2": -5.84, "r²SCAN+rVV10": -6.27, "optB88-vdW": -6.37, "BEEF-vdW": -5.4}], "agreement": {"margin": 0.1, "all methods": {"on_each_member's_sign": {"agree": 2, "disagree": 0}, "on_each_pair's_order": {"agree": 1, "disagree": 0}}, "r²SCAN+rVV10 against rev-vdW-DF2": {"on_each_member's_sign": {"agree": 2, "disagree": 0}, "on_each_pair's_order": {"agree": 1, "disagree": 0}, "mean_difference": -0.38, "mean_absolute_difference_as_percent_of_the_mean_size": 7.6, "mean_absolute_difference_in_changes_between_members_as_percent_of_their_mean_size": 5.9}, "optB88-vdW against rev-vdW-DF2": {"on_each_member's_sign": {"agree": 2, "disagree": 0}, "on_each_pair's_order": {"agree": 1, "disagree": 0}, "mean_difference": -0.51, "mean_absolute_difference_as_percent_of_the_mean_size": 10.2, "mean_absolute_difference_in_changes_between_members_as_percent_of_their_mean_size": 2.4}, "BEEF-vdW against rev-vdW-DF2": {"on_each_member's_sign": {"agree": 2, "disagree": 0}, "on_each_pair's_order": {"agree": 1, "disagree": 0}, "mean_difference": 0.4, "mean_absolute_difference_as_percent_of_the_mean_size": 8.0, "mean_absolute_difference_in_changes_between_members_as_percent_of_their_mean_size": 4.7}}}, {"quantity": "the change of work function, in eV", "methods_and_checks": ["Plane-wave PAW DFT in VASP 6.6.1, at 0 K with no vibrations. rev-vdW-DF2 relaxed the structures, and r²SCAN+rVV10, optB88-vdW and BEEF-vdW are single points on those. These calculations missed our marks against measured monolayers, as their changes of work function are off by 69 to 87%, mostly too negative, and their energies are unchecked. A second, harder search of 55 random layers found a packing over 0.1 eV lower for 3 of them, by up to 0.3 eV (16%). It moved their changes of work function, which depend strongly on the packing, by about 0.14 eV (12%) on average, and by up to 1.6 eV."], "members": [{"member": "R–COOH → RCOO* + H*", "rev-vdW-DF2": -1.06, "r²SCAN+rVV10": -1.04, "optB88-vdW": -1.05, "BEEF-vdW": -0.98}, {"member": "R–PO(OH)₂ → RPO₃H* + H*", "note": "Protons moved as it relaxed. In each cell the molecules have given 4 to the face, where by the equation they give 2. The values are of the relaxed structure.", "rev-vdW-DF2": 0.52, "r²SCAN+rVV10": 0.62, "optB88-vdW": 0.54, "BEEF-vdW": 0.68}], "agreement": {"margin": 0.3, "all methods": {"on_each_member's_sign": {"agree": 2, "disagree": 0}, "on_each_pair's_order": {"agree": 1, "disagree": 0}}, "r²SCAN+rVV10 against rev-vdW-DF2": {"on_each_member's_sign": {"agree": 2, "disagree": 0}, "on_each_pair's_order": {"agree": 1, "disagree": 0}, "mean_difference": 0.06, "mean_absolute_difference_as_percent_of_the_mean_size": 7.6, "mean_absolute_difference_in_changes_between_members_as_percent_of_their_mean_size": 5.1}, "optB88-vdW against rev-vdW-DF2": {"on_each_member's_sign": {"agree": 2, "disagree": 0}, "on_each_pair's_order": {"agree": 1, "disagree": 0}, "mean_difference": 0.015, "mean_absolute_difference_as_percent_of_the_mean_size": 1.9, "mean_absolute_difference_in_changes_between_members_as_percent_of_their_mean_size": 0.6}, "BEEF-vdW against rev-vdW-DF2": {"on_each_member's_sign": {"agree": 2, "disagree": 0}, "on_each_pair's_order": {"agree": 1, "disagree": 0}, "mean_difference": 0.12, "mean_absolute_difference_as_percent_of_the_mean_size": 15.2, "mean_absolute_difference_in_changes_between_members_as_percent_of_their_mean_size": 5.1}}}]}